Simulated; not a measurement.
{"formula": "Ca7In10", "space_group": "R-3m", "property": "orbital make-up of the electronic states", "method": {"name": "r²SCAN, with Löwdin's projections of the states", "program": "our DFT code", "known_error": "In our tests on 61 crystals, our DFT code and VASP agreed within 0.05 eV on a centre and 1 point on a share nine times in ten, but another choice of orbitals often changes a share by 10 to 60% of itself, and typically moves a centre by 0.1 eV, or by 0.3 for an early metal's d and 0.7 for a metal's p."}, "notes": ["Our DFT code projects the states on free atoms' orbitals, made orthogonal by Löwdin's method, and our own script averages over energy, so counts and shares are approximate.", "A shell's centre is the mean energy of the middle 80% of its filled states, over all its element's atoms, and its marks are the means around their 10% and 90% points. Its count includes its share of the bonds, so a formally empty shell has one too.", "Energies are from the Fermi level, and states are counted down to −17 eV. A shell may have gaps between its marks, so its centre is a mean and needn't be a level. Weight in a distant band can pull a mark far out, and the centre too.", "Densities of states are of both spins, and are converged to about 5%, except beside narrow peaks and in dips. Those at the Fermi level are averaged over about 0.1 eV, so beside a steep edge they take in its tail.", "The rest of the states lies in shells that aren't named, such as most elements' outer s, or in no orbital, as between the atoms. Most metals' empty p shells aren't projected on, so their neighbours' counts and shares take in part of that weight.", "The empty d shell of Ca is projected on for the shares, and not for the counts.", "The d shell of Ca is wide enough to take in part of the neighbours' states, so its weight at the Fermi level can be too high.", "These states are calculated without spin–orbit coupling, which would split In 5p."], "caution": "The crystal's structure or ground state is in some doubt; see the notes after the results.", "values": {"filled_shells": {"In 5s": {"electrons_per_atom": 1.3, "centre_eV": -5.52, "lower_mark_eV": -8.7, "upper_mark_eV": -2.0}, "In 5p": {"electrons_per_atom": 2.6, "centre_eV": -2.55, "lower_mark_eV": -6.7, "upper_mark_eV": -0.6}}, "states_at_the_fermi_level_per_eV_per_atom": 0.41, "mean_states_per_eV_per_atom_in_ranges_from_the_fermi_level": {"−1.5 to 0 eV": 0.47, "−0.3 to 0 eV": 0.34, "0 to 0.3 eV": 0.43, "0 to 1.5 eV": 0.53}, "shares_at_the_fermi_level_percent": {"In 5p": 41, "Ca 3d": 40, "In 5s": 9, "the rest": 9}, "states_at_the_fermi_level_per_eV_per_atom_of_its_element": {"Ca 3d": 0.4, "In 5s": 0.066, "In 5p": 0.28}}, "structure": {"cell": {"a": 5.962, "c": 48.33}, "sites": [["Ca", "3a", 0, 0, 0], ["Ca", "6c", 0, 0, 0.1406], ["Ca", "6c", 0, 0, 0.3728], ["Ca", "6c", 0, 0, 0.4475], ["In", "6c", 0, 0, 0.205], ["In", "6c", 0, 0, 0.3085], ["In", "18h", 0.163, 0.837, 0.924]], "relaxed_in": "r²SCAN", "starting_structure": "a guess, made by putting other elements into a known structure and scaling its cell"}, "ground_state": {"method": "r²SCAN", "program": "our DFT code", "energy_above_hull_meV_per_atom": 129, "magnetic_order": "none"}, "notes_on_the_results": {"notes": ["Within 1.5 eV of the Fermi level the density of states, per eV and atom and averaged over about 0.1 eV, is highest (0.71) at the lower end of that range. Within 1.5 eV of the Fermi level it is lowest (0.31) at −0.15 eV.", "The remaining notes are on the crystal's structure and ground state.", "The crystal's relaxation moved far from the starting structure."]}, "run_times": {"this_property": ["Our DFT code, r²SCAN single point with density of states, 2 runs (17 atoms, 7×7×7 k-mesh, 13×13×13 k-mesh for the density of states): 68 to 83 s each on 16 vCPUs (AMD EPYC).", "Of these, the runs added for the analysis of the shells (methods run: r²SCAN) used 18 vCPU-minutes.", "Of these, the runs added for the analysis of the Fermi level (methods run: r²SCAN) used 22 vCPU-minutes.", "A calculation may also rest on runs that weren't added for it."]}}